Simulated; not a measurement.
{"series": "OH replaced by F, on hydroxylated anatase TiO₂(001), with 4.7 terminal OH per nm²", "what_changes": "the coverage", "about": "These values are gathered from the members' own records, and the series may have further members that aren't given here. A pair of members is compared in the methods that have both. The methods disagree on it if two put it in opposite orders, each by more than any stated margin, and it's otherwise too close to tell if one is within that margin. Signs are counted likewise. A percentage is null where the mean size is within the margin. Agreement between methods doesn't show that they're right.", "quantities": [{"quantity": "the mean energy of OH(surface) + HF(g) → F(surface) + H₂O(g), in eV", "methods_and_checks": ["r²SCAN+rVV10, on the lowest structures that a search on learned potentials and DFT's relaxations found. A mean or a change counts from the starting surface. RPBE, rev-vdW-DF2 and HSE06 are single points on the r²SCAN+rVV10 structures and lattice, and of those only rev-vdW-DF2 has dispersion. The cell keeps the untreated lattice, so a modified layer can be strained. Energies have no zero-point, thermal or spin–orbit terms, and none is a barrier. These values haven't been checked against measurements."], "members": [{"member": "0.8 per nm², or 1/9 for each (1×1) cell of the unreconstructed face", "note": "The added atoms lie on the surface, and break none of its back bonds.", "r²SCAN+rVV10": -0.47, "RPBE": -0.53, "rev-vdW-DF2": -0.43, "HSE06": -0.48}, {"member": "1.6 per nm², or 2/9 for each (1×1) cell of the unreconstructed face", "note": "Back bonds broken in the cell, besides those of the atoms that were exchanged: 1. Added atoms that lie beneath a neighbour: 0. A structure with no broken back bond, and no added atom beneath a neighbour, is within 0.01 eV for each added atom, which is too near to rank.", "r²SCAN+rVV10": -0.43, "RPBE": -0.56, "rev-vdW-DF2": -0.41, "HSE06": -0.47}, {"member": "3.1 per nm², or 4/9 for each (1×1) cell of the unreconstructed face", "note": "Back bonds broken in the cell, besides those of the atoms that were exchanged: 1. Added atoms that lie beneath a neighbour: 0. A structure with no broken back bond, and no added atom beneath a neighbour, is within 0.01 eV for each added atom, which is too near to rank.", "r²SCAN+rVV10": -0.39, "RPBE": -0.51, "rev-vdW-DF2": -0.37, "HSE06": -0.42}, {"member": "4.7 per nm², or 2/3 for each (1×1) cell of the unreconstructed face", "note": "The added atoms lie on the surface, and break none of its back bonds.", "r²SCAN+rVV10": -0.34, "RPBE": -0.46, "rev-vdW-DF2": -0.32, "HSE06": -0.36}], "agreement": {"margin": 0.03, "all methods": {"on_each_member's_sign": {"agree": 4, "disagree": 0}, "on_each_pair's_order": {"agree": 4, "disagree": 0, "too_close_to_tell": 2}}, "RPBE against r²SCAN+rVV10": {"on_each_member's_sign": {"agree": 4, "disagree": 0}, "on_each_pair's_order": {"agree": 4, "disagree": 0, "too_close_to_tell": 2}, "mean_difference": -0.108, "mean_absolute_difference_as_percent_of_the_mean_size": 26.4, "mean_absolute_difference_in_changes_between_members_as_percent_of_their_mean_size": 48.8}, "rev-vdW-DF2 against r²SCAN+rVV10": {"on_each_member's_sign": {"agree": 4, "disagree": 0}, "on_each_pair's_order": {"agree": 5, "disagree": 0, "too_close_to_tell": 1}, "mean_difference": 0.025, "mean_absolute_difference_as_percent_of_the_mean_size": 6.1, "mean_absolute_difference_in_changes_between_members_as_percent_of_their_mean_size": 14.0}, "HSE06 against r²SCAN+rVV10": {"on_each_member's_sign": {"agree": 4, "disagree": 0}, "on_each_pair's_order": {"agree": 5, "disagree": 0, "too_close_to_tell": 1}, "mean_difference": -0.025, "mean_absolute_difference_as_percent_of_the_mean_size": 6.1, "mean_absolute_difference_in_changes_between_members_as_percent_of_their_mean_size": 23.3}}}, {"quantity": "the rise of the vacuum level over the slab's inside, in eV", "methods_and_checks": [{"for": ["0.8 per nm², or 1/9 for each (1×1) cell of the unreconstructed face", "4.7 per nm², or 2/3 for each (1×1) cell of the unreconstructed face"], "about": "r²SCAN+rVV10, on the lowest structures that a search on learned potentials and DFT's relaxations found. A mean or a change counts from the starting surface. RPBE, rev-vdW-DF2 and HSE06 are single points on the r²SCAN+rVV10 structures and lattice, and of those only rev-vdW-DF2 has dispersion. The cell keeps the untreated lattice, so a modified layer can be strained. Energies have no zero-point, thermal or spin–orbit terms, and none is a barrier. These values haven't been checked against measurements."}, {"for": ["1.6 per nm², or 2/9 for each (1×1) cell of the unreconstructed face", "3.1 per nm², or 4/9 for each (1×1) cell of the unreconstructed face"], "about": "r²SCAN+rVV10, on the lowest structures that a search on learned potentials and DFT's relaxations found. A mean or a change counts from the starting surface. RPBE, rev-vdW-DF2 and HSE06 are single points on the r²SCAN+rVV10 structures and lattice, and of those only rev-vdW-DF2 has dispersion. The cell keeps the untreated lattice, so a modified layer can be strained. Energies have no zero-point, thermal or spin–orbit terms, and none is a barrier. These values haven't been checked against measurements. A rebuilt layer's shift of levels depends on the structure that its search ended in, which all the methods share. In 76 such layers a second search moved it by a mean 22% (0.24 eV) in r²SCAN+rVV10, and by up to 2 eV, with a change of sign. It moved 78 plain overlayers' shifts by a mean 4%, and seven of those by 0.05 to 0.5 eV."}], "members": [{"member": "0.8 per nm², or 1/9 for each (1×1) cell of the unreconstructed face", "r²SCAN+rVV10": 0.32, "RPBE": 0.3, "rev-vdW-DF2": 0.31, "HSE06": 0.32}, {"member": "1.6 per nm², or 2/9 for each (1×1) cell of the unreconstructed face", "r²SCAN+rVV10": 0.38, "RPBE": 0.36, "rev-vdW-DF2": 0.37, "HSE06": 0.38}, {"member": "3.1 per nm², or 4/9 for each (1×1) cell of the unreconstructed face", "r²SCAN+rVV10": 0.67, "RPBE": 0.64, "rev-vdW-DF2": 0.65, "HSE06": 0.68}, {"member": "4.7 per nm², or 2/3 for each (1×1) cell of the unreconstructed face", "r²SCAN+rVV10": 0.94, "RPBE": 0.91, "rev-vdW-DF2": 0.93, "HSE06": 0.97}], "agreement": {"margin": 0.03, "all methods": {"on_each_member's_sign": {"agree": 4, "disagree": 0}, "on_each_pair's_order": {"agree": 6, "disagree": 0}}, "RPBE against r²SCAN+rVV10": {"on_each_member's_sign": {"agree": 4, "disagree": 0}, "on_each_pair's_order": {"agree": 6, "disagree": 0}, "mean_difference": -0.025, "mean_absolute_difference_as_percent_of_the_mean_size": 4.3, "mean_absolute_difference_in_changes_between_members_as_percent_of_their_mean_size": 1.9}, "rev-vdW-DF2 against r²SCAN+rVV10": {"on_each_member's_sign": {"agree": 4, "disagree": 0}, "on_each_pair's_order": {"agree": 6, "disagree": 0}, "mean_difference": -0.0125, "mean_absolute_difference_as_percent_of_the_mean_size": 2.2, "mean_absolute_difference_in_changes_between_members_as_percent_of_their_mean_size": 1.4}, "HSE06 against r²SCAN+rVV10": {"on_each_member's_sign": {"agree": 4, "disagree": 0}, "on_each_pair's_order": {"agree": 6, "disagree": 0}, "mean_difference": 0.01, "mean_absolute_difference_as_percent_of_the_mean_size": 1.7, "mean_absolute_difference_in_changes_between_members_as_percent_of_their_mean_size": 4.7}}}, {"quantity": "the energy to take off TiF₄(g), in eV", "methods_and_checks": ["r²SCAN+rVV10. Each value is one local removal from the lowest structure that a search found, with ligands from within 5 Å. What stays behind was only relaxed, so a value is an upper bound, and can jump by several eV between members with the atom that was within reach and how well its hole heals. All the methods share those structures, so their agreement doesn't make such a jump a trend in etching. None has been checked against a measurement. RPBE, rev-vdW-DF2 and HSE06 are single points on the r²SCAN+rVV10 structures and lattice, and of those only rev-vdW-DF2 has dispersion. The cell keeps the untreated lattice, so a modified layer can be strained. Energies have no zero-point, thermal or spin–orbit terms, and none is a barrier."], "members": [{"member": "3.1 per nm², or 4/9 for each (1×1) cell of the unreconstructed face", "note": "Bonds cut: 4 Ti–O and 3 Ti–F. It had 1 of its 4 ligands, and took 3 from other atoms.", "r²SCAN+rVV10": 6.26, "RPBE": 4.26, "rev-vdW-DF2": 5.53, "HSE06": 5.8}, {"member": "4.7 per nm², or 2/3 for each (1×1) cell of the unreconstructed face", "note": "Bonds cut: 4 Ti–O and 3 Ti–F. It had 1 of its 4 ligands, and took 3 from other atoms.", "r²SCAN+rVV10": 6.27, "RPBE": 4.02, "rev-vdW-DF2": 5.48, "HSE06": 5.54}], "agreement": {"margin": 0.03, "all methods": {"on_each_member's_sign": {"agree": 2, "disagree": 0}, "on_each_pair's_order": {"agree": 0, "disagree": 0, "too_close_to_tell": 1}}, "RPBE against r²SCAN+rVV10": {"on_each_member's_sign": {"agree": 2, "disagree": 0}, "on_each_pair's_order": {"agree": 0, "disagree": 0, "too_close_to_tell": 1}, "mean_difference": -2.12, "mean_absolute_difference_as_percent_of_the_mean_size": 33.9, "mean_absolute_difference_in_changes_between_members_as_percent_of_their_mean_size": null}, "rev-vdW-DF2 against r²SCAN+rVV10": {"on_each_member's_sign": {"agree": 2, "disagree": 0}, "on_each_pair's_order": {"agree": 0, "disagree": 0, "too_close_to_tell": 1}, "mean_difference": -0.76, "mean_absolute_difference_as_percent_of_the_mean_size": 12.1, "mean_absolute_difference_in_changes_between_members_as_percent_of_their_mean_size": null}, "HSE06 against r²SCAN+rVV10": {"on_each_member's_sign": {"agree": 2, "disagree": 0}, "on_each_pair's_order": {"agree": 0, "disagree": 0, "too_close_to_tell": 1}, "mean_difference": -0.595, "mean_absolute_difference_as_percent_of_the_mean_size": 9.5, "mean_absolute_difference_in_changes_between_members_as_percent_of_their_mean_size": null}}}]}